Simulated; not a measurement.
{"formula": "Y3InC3", "space_group": "Pmma", "property": "orbital make-up of the electronic states", "method": {"name": "r²SCAN, with Löwdin's projections of the states", "program": "our DFT code", "known_error": "In our tests on 61 crystals, our DFT code and VASP agreed within 0.05 eV on a centre and 1 point on a share nine times in ten, but another choice of orbitals often changes a share by 10 to 60% of itself, and typically moves a centre by 0.1 eV, or by 0.3 for an early metal's d and 0.7 for a metal's p."}, "notes": ["Our DFT code projects the states on free atoms' orbitals, made orthogonal by Löwdin's method, and our own script averages over energy, so counts and shares are approximate.", "A shell's centre is the mean energy of the middle 80% of its filled states, over all its element's atoms, and its marks are the means around their 10% and 90% points. Its count includes its share of the bonds, so a formally empty shell has one too.", "Energies are from the Fermi level, and states are counted down to −17 eV. A shell may have gaps between its marks, so its centre is a mean and needn't be a level. Weight in a distant band can pull a mark far out, and the centre too.", "Densities of states are of both spins, and are converged to about 5%, except beside narrow peaks and in dips. Those at the Fermi level are averaged over about 0.1 eV, so beside a steep edge they take in its tail.", "The rest of the states lies in shells that aren't named, such as most elements' outer s, or in no orbital, as between the atoms. Most metals' empty p shells aren't projected on, so their neighbours' counts and shares take in part of that weight.", "The d shell of Y is wide enough to take in part of the neighbours' states, so its weight in the filled states and at the Fermi level can be too high.", "These states are calculated without spin–orbit coupling, which would split In 5p."], "values": {"filled_shells": {"Y 4d": {"electrons_per_atom": 1.9, "centre_eV": -2.9, "lower_mark_eV": -8.3, "upper_mark_eV": -0.5}, "In 5s": {"electrons_per_atom": 1.1, "centre_eV": -5.61, "lower_mark_eV": -8.8, "upper_mark_eV": -2.7}, "In 5p": {"electrons_per_atom": 2.1, "centre_eV": -2.42, "lower_mark_eV": -6.9, "upper_mark_eV": -0.7}, "C 2p": {"electrons_per_atom": 3.2, "centre_eV": -3.83, "lower_mark_eV": -8.0, "upper_mark_eV": -1.4}}, "states_at_the_fermi_level_per_eV_per_atom": 0.28, "mean_states_per_eV_per_atom_in_ranges_from_the_fermi_level": {"−1.5 to 0 eV": 0.34, "−0.3 to 0 eV": 0.31, "0 to 0.3 eV": 0.28, "0 to 1.5 eV": 0.34}, "shares_at_the_fermi_level_percent": {"Y 4d": 57, "C 2p": 23, "In 5p": 13, "In 5s": 1, "the rest": 6}, "states_at_the_fermi_level_per_eV_per_atom_of_its_element": {"Y 4d": 0.37, "In 5s": 0.022, "In 5p": 0.26, "C 2p": 0.15}}, "structure": {"cell": {"a": 7.11, "b": 3.585, "c": 10.278}, "sites": [["Y", "2e", 0.25, 0, 0.0399], ["Y", "4j", 0.0138, 0.5, 0.2915], ["In", "2e", 0.25, 0, 0.5049], ["C", "2e", 0.25, 0, 0.2806], ["C", "4j", 0.0074, 0.5, 0.9362]], "relaxed_in": "r²SCAN", "starting_structure": "a guess, made by putting other elements into another crystal's structure, and relaxing or resizing it with learned potentials"}, "ground_state": {"method": "r²SCAN", "program": "our DFT code", "energy_above_hull_meV_per_atom": 21, "magnetic_order": "none"}, "notes_on_the_results": {"notes": ["Within 1.5 eV of the Fermi level the density of states, per eV and atom and averaged over about 0.1 eV, is highest (0.45) at +1.05 eV. Within 1.5 eV of the Fermi level it is lowest (0.21) at −0.40 eV."]}, "run_times": {"this_property": ["Our DFT code, r²SCAN single point with density of states (14 atoms, 200 k-points, 1,260-point k-mesh for the density of states): 28 s on 16 vCPUs (AMD EPYC)."]}}